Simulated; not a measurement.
{"formula": "HfRhIn", "space_group": "P-62m", "property": "Bader charges", "method": {"name": "r²SCAN, with Bader's analysis of the density", "program": "our DFT code", "known_error": "In our tests on over 100 crystals, our DFT code's and VASP's mean charges of an element differed by 0.01 e in the median, and by about 0.3 e at most, in perchlorates, where our DFT code's match a calculation with all the electrons."}, "notes": ["Sites are numbered by element in the order of the structure's list, and are given only where an element's atoms differ by 0.05 e or more.", "A Bader charge is not an oxidation state: in a salt it's usually smaller, and in an alloy it also counts how the atoms share the space.", "Our own script averages the atoms' charges, and gives any maximum of the density on a bond between two like atoms of a non-metal or metalloid to those atoms.", "Electrons between the atoms, as in an electride, count as an atom's unless the density has a maximum there.", "The values leave out spin–orbit coupling."], "caution": "The crystal's structure or ground state is in some doubt; see the notes after the results.", "values": {"mean_charges_e": {"Hf": 1.59, "Rh": -1.51, "In": -0.07}, "charges_of_unlike_sites_e": {"Rh1": -1.23, "Rh2": -1.66}, "mean_basin_volumes_Å3": {"Hf": 14.5, "Rh": 21.7, "In": 19.0}}, "structure": {"cell": {"a": 7.636, "c": 3.28}, "sites": [["Hf", "3f", 0.3903, 0, 0], ["Rh", "1a", 0, 0, 0], ["Rh", "2d", "1/3", "2/3", 0.5], ["In", "3g", 0.7218, 0, 0.5]], "relaxed_in": "r²SCAN", "starting_structure": "a guess, made by putting other elements into a known structure and scaling its cell"}, "ground_state": {"method": "r²SCAN", "program": "our DFT code", "energy_above_hull_meV_per_atom": 46, "magnetic_order": "ferromagnetic", "kind_of_order_is_decided_in_this_method": false}, "notes_on_the_results": {"notes": ["The remaining notes are on the crystal's structure and ground state.", "The crystal's relaxation moved far from the starting structure.", "The magnetic order is undecided, since the lowest states are too close to rank with confidence. DFT often gives a metal weak moments that the real one lacks, so this one's may not be real."]}, "run_times": {"this_property": ["Our DFT code, r²SCAN single point with Bader charges (9 atoms, 720 k-points, spin-polarised): 2.8 min on 4 vCPUs (AMD EPYC)."]}}